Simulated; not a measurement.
{"subject": "Diffusion of O as an interstitial along the coincidence interface of Al3Sc(111) with N-terminated TiN(111)", "series": ["Interstitials diffusing along the coincidence interface of Al3Sc(111) with N-terminated TiN(111), in which the moving element changes", "Diffusion of O as an interstitial along interfaces of Al3Sc (L12), in which the liner or cap changes"], "method": "Plane-wave PAW r²SCAN, at a cutoff of 540 eV, with no spin–orbit coupling, zero-point energy, tunnelling or entropy. The periodic cell has 156 sites and one defect, 10.0 Å from its images. Its size is fixed, as are the atoms at its second interface, 13.0 Å away through the Al3Sc and 8.8 Å on the other side. The perfect crystal's cell has 108 sites, and meshes that are about as dense. A learned potential proposed the defect's forms and the hops between them, some of several atoms at once, from 4.5 Å into the Al3Sc, where heights are negative, to 1.0 Å beyond the interface. The guest wasn't tried on the sites of the TiN or inside that, where it may lie lower. An optimiser of ours then relaxed on r²SCAN's forces the forms that might be lowest, and the forms and saddles of the lowest routes, aiming at 0.03 eV/Å, on 4 k-points and with a Gaussian smearing of 0.25 eV. Those runs had no spin. Hops in which atoms pass from site to site in a ring round the cell, or that take an antisite about half its width from the rest of the defect, were left out. Each relaxed hop was traced from end to end, in steps that move no atom by more than about 1 Å, so a short one may have no points but its ends and its top. No frequencies were calculated. Each energy is a single point on 27 k-points, with a search for lower electronic states, extrapolated from a smearing of 0.15 eV. There the program solves a few k-points and interpolates to the rest, and the search's trials take a coarser mesh. The other methods are such single points on r²SCAN's deciding structures, on 27 k-points, scaled to their own volume of Al3Sc: PBEsol (510 eV, lengths × 0.9961) and RPBE (510 eV, lengths × 1.0128). Lengths, charges and moments are r²SCAN's. A route is a chain of hops that carries O on without end, at least partly along the named direction, and its migration barrier is its highest point over that defect's lowest form. Each migration barrier counts from the lowest state in its own cell, so where the interface binds the mover it can have a higher one than the crystal and still carry more.", "known_errors": "In random cases without a gap, a second search, twice as hard and on another potential, changed the easiest direction's value by 0.03 eV on average (2% of the mean value), and by over 0.1 eV in 4 of 32, and the other direction's by 0.02 eV on average (1% of the mean value), and by over 0.1 eV in 3 of 32. In tests, mostly of metals' grain boundaries, a new search in a cell of about twice the area changed the easiest direction's value by 0.15 eV on average (8% of the mean value), and by over 0.1 eV in 7 of 12, and the other direction's by 0.13 eV on average (6% of the mean value), and by over 0.1 eV in 3 of 11. One ordered boundary or interface at 0 K isn't a real one, which is more disordered and has many routes.", "lab_check": "This sort missed its lab check, of activation energies along wires' interfaces. Differences between liners or caps were off by 0.39 eV, or 128% of their measured size. Real liners and caps are often amorphous, and ours are crystals.", "clean_interface": {"method": "r²SCAN", "surface_cells_of_wire_and_partner": [1, 4], "angle_between_their_shortest_lattice_vectors_deg": 0.0, "wire_strain_percent": 0, "partner_principal_strains_percent": [-3.4, -3.4], "wire_thickness_A": 13.0, "partner_thickness_A": 8.8, "wire_atoms_in_a_full_layer": 12, "wire_atoms_added_at_the_interface": 0, "wires_outer_layers": [{"atoms": 12, "spacing_from_the_partners_first_layer_A": 1.15}], "pairs_across_the_interface": {"Al-N": {"shortest_A": 1.98, "within_2.3_A": {"pairs_per_nm2": 31.1, "mean_A": 1.98}}, "Al-Ti": {"shortest_A": 2.95, "within_3.37_A": {"pairs_per_nm2": 31.1, "mean_A": 2.96}}, "Sc-N": {"shortest_A": 2.16, "within_2.89_A": {"pairs_per_nm2": 10.4, "mean_A": 2.16}}, "Sc-Ti": {"shortest_A": 3.1, "within_3.96_A": {"pairs_per_nm2": 10.4, "mean_A": 3.1}}}, "work_of_separation_J_m2": 4.72, "work_of_parting_one_layer_within_the_wire_J_m2": 2.67, "found_by": "learned potentials' searches over translations and the number of the wire's formula units, with the lowest forms relaxed in r²SCAN. The orientation and termination were chosen, and the interface was kept sharp."}, "in_the_perfect_crystal": [{"defect": "O as an interstitial", "searched": {"PET-MAD": {"starts": 25, "forms": 2, "paths": 33}, "r²SCAN": {"forms": 2, "paths": 3, "further_tops_looked_at": 2}}, "forms": [{"form": "A", "O": {"neighbours_A": {"Al": [1.82, 1.82, 1.82], "Sc": [2.12]}, "next_atom_beyond_those_A": 3.19, "Voronoi_volume_A3": 10.5, "Bader_charge_e": -1.87}, "over_the_lowest_form_eV": {"r²SCAN": 0.0}}, {"form": "B", "O": {"neighbours_A": {"Al": [1.76, 1.76], "Sc": [2.21, 2.21]}, "next_atom_beyond_those_A": 2.9, "Voronoi_volume_A3": 10.5, "Bader_charge_e": -1.8}, "over_the_lowest_form_eV": {"r²SCAN": 0.34}}], "main_hops": [{"hop": 1, "between_forms": ["A", "B"], "atoms_that_move_A": [["O", 1.13]], "O_at_the_top": {"neighbours_A": {"Al": [1.76, 1.76]}, "next_atom_beyond_those_A": 2.16, "Voronoi_volume_A3": 10.7, "Bader_charge_e": -1.82}, "top_over_its_two_ends_eV": {"r²SCAN": [0.46, 0.12]}, "top_over_the_lowest_form_eV": {"r²SCAN": 0.46}}, {"hop": 2, "between_forms": ["A", "B"], "atoms_that_move_A": [["O", 2.09]], "O_at_the_top": {"neighbours_A": {"Al": [1.82, 2.06, 2.07], "Sc": [2.18, 2.18]}, "next_atom_beyond_those_A": 2.62, "Voronoi_volume_A3": 9.7, "Bader_charge_e": -1.87}, "top_over_its_two_ends_eV": {"r²SCAN": [0.59, 0.25]}, "top_over_the_lowest_form_eV": {"r²SCAN": 0.59}}], "lowest_route_in_any_direction": {"hops_in_a_repeat": 4, "repeat_A": 4.09, "highest_hop": 2, "migration_barrier_eV": {"r²SCAN": 0.59, "PBEsol": 0.43, "RPBE": 0.52}}}], "at_the_interface": [{"defect": "O as an interstitial", "searched": {"PET-MAD": {"starts": 122, "forms": 19, "paths": 90}, "r²SCAN": {"forms": 5, "paths": 4, "further_tops_looked_at": 1}}, "forms": [{"form": "A", "O": {"height_A": -1.45, "neighbours_A": {"Al": [1.8, 1.85, 1.85], "Sc": [2.07]}, "next_atom_beyond_those_A": 2.51, "Voronoi_volume_A3": 10.2}, "over_the_lowest_form_eV": {"r²SCAN": 0.0}}, {"form": "B", "O": {"height_A": -2.07, "neighbours_A": {"Al": [1.76, 1.89, 1.9], "Sc": [2.19]}, "next_atom_beyond_those_A": 2.89, "Voronoi_volume_A3": 10.9}, "over_the_lowest_form_eV": {"r²SCAN": 0.87}}], "main_hops": [{"hop": 1, "between_forms": ["B", "A"], "atoms_that_move_A": [["O", 1.55]], "O_at_the_top": {"height_A": -2.01, "neighbours_A": {"Al": [1.75, 1.82, 2.07], "Sc": [2.22]}, "next_atom_beyond_those_A": 2.82, "Voronoi_volume_A3": 10.7}, "top_over_its_two_ends_eV": {"r²SCAN": [0.02, 0.89]}, "top_over_the_lowest_form_eV": {"r²SCAN": 0.89}}, {"hop": 2, "between_forms": ["A", "A"], "atoms_that_move_A": [["O", 3.3]], "O_at_the_top": {"height_A": -2.1, "neighbours_A": {"Al": [1.8, 2.08, 2.19], "Sc": [2.09, 2.19]}, "next_atom_beyond_those_A": 2.67, "Voronoi_volume_A3": 9.9}, "top_over_its_two_ends_eV": {"r²SCAN": [1.13, 1.13]}, "top_over_the_lowest_form_eV": {"r²SCAN": 1.13}}], "lowest_route_along_[10-1]": {"hops_in_a_repeat": 3, "repeat_A": {"[10-1]": 2.89, "[-12-1]": 5.01}, "highest_hop": 2, "migration_barrier_eV": {"r²SCAN": 1.13, "PBEsol": 0.87, "RPBE": 0.94}}, "lowest_route_along_[-12-1]": {"hops_in_a_repeat": 3, "repeat_A": {"[10-1]": 2.89, "[-12-1]": 5.01}, "highest_hop": 2, "migration_barrier_eV": {"r²SCAN": 1.13, "PBEsol": 0.87, "RPBE": 0.94}}}], "result": {"in the perfect crystal": {"migration_barrier_eV": {"r²SCAN": 0.59, "PBEsol": 0.43, "RPBE": 0.52}}, "along [10-1]": {"migration_barrier_eV": {"r²SCAN": 1.13, "PBEsol": 0.87, "RPBE": 0.94}}, "along [-12-1]": {"migration_barrier_eV": {"r²SCAN": 1.13, "PBEsol": 0.87, "RPBE": 0.94}}, "segregation_energy_eV_negative_if_bound": {"r²SCAN": -1.09, "PBEsol": -0.93, "RPBE": -0.88}, "easiest_top_over_the_lowest_state_in_the_perfect_crystal_eV": {"r²SCAN": 0.05, "PBEsol": -0.06, "RPBE": 0.07}, "easiest_direction_less_the_perfect_crystal_eV": {"r²SCAN": 0.55, "PBEsol": 0.45, "RPBE": 0.42}, "agreement": "The methods agree on the sign. In r²SCAN, PBEsol and RPBE the migration barrier is higher along the interface. They span 0.13 eV, or 24% of the largest.", "with_the_segregation_energy_counted": {"about": "That difference plus the segregation energy is the change in the activation energy of the flux that this defect carries, while it's dilute and in equilibrium with the perfect crystal. A strongly bound one soon fills its sites, and then gains less. Another defect may carry more.", "easiest_direction_less_the_perfect_crystal_eV": {"r²SCAN": -0.54, "PBEsol": -0.49, "RPBE": -0.45}, "agreement": "The methods agree on the sign. In r²SCAN, PBEsol and RPBE that flux has a lower activation energy along the interface. They span 0.09 eV, or 17% of the largest."}, "log10_rates": {"about": "The common logarithm of (kT/h) exp(−E/kT), per second, with that migration barrier as E. The prefactor is assumed, and entropies and correlation are left out, so it may be off by a few powers of ten. It's for a defect that is already there.", "at_100_C": {"easiest direction": {"r²SCAN": -2.4, "PBEsol": 1.1, "RPBE": 0.2, "spread": 3.5}, "perfect crystal": {"r²SCAN": 4.9, "PBEsol": 7.1, "RPBE": 5.9, "spread": 2.2}}, "at_400_C": {"easiest direction": {"r²SCAN": 4.7, "PBEsol": 6.6, "RPBE": 6.1, "spread": 1.9}, "perfect crystal": {"r²SCAN": 8.7, "PBEsol": 9.9, "RPBE": 9.3, "spread": 1.2}}}}, "structures": {"of": "O as an interstitial, at the interface, relaxed in r²SCAN", "cell_A": [[8.6688, 5.0049, 0.0], [-8.6688, 5.0049, 0.0], [2.8896, -1.6683, 21.8474]], "interface_at_z_A": 10.92, "symbols": "Sc Al Al Al Ti Ti Ti Ti N N N N Sc Al Al Al Ti Ti Ti Ti N N N N Sc Al Al Al Ti Ti Ti Ti N N N N Sc Al Al Al Sc Al Al Al Sc Al Al Al Sc Al Al Al Al Al Al Sc N N N N Ti Ti Ti Ti N N N N Ti Ti Ti Ti N N N N Sc Al Al Al Sc Al Al Al Sc Al Al Al Sc Al Al Al Al Al Al Sc N N N N Ti Ti Ti Ti N N N N Ti Ti Ti Ti N N N N Sc Al Al Al Sc Al Al Al Sc Al Al Al Sc Al Al Al Al Al Al Sc N N N N Ti Ti Ti Ti N N N N Ti Ti Ti Ti N N N N O", "lowest_form_A": [[4.33, 0.84, 20.41], [-0.05, 3.37, 20.22], [1.44, 0.79, 20.22], [2.93, 3.37, 20.22], [7.22, -0.83, 17.76], [2.89, 1.67, 17.79], [4.33, -0.82, 17.79], [5.76, 1.67, 17.79], [5.8, -0.01, 19.09], [1.44, 2.51, 19.23], [2.85, -0.01, 19.09], [4.33, 2.54, 19.09], [1.44, 5.84, 20.41], [-2.94, 8.37, 20.22], [-1.45, 5.79, 20.22], [0.04, 8.37, 20.22], [4.33, 4.18, 17.76], [0.0, 6.68, 17.79], [1.44, 4.18, 17.79], [2.88, 6.68, 17.79], [2.91, 4.99, 19.09], [-1.45, 7.51, 19.23], [-0.04, 4.99, 19.09], [1.44, 7.55, 19.09], [7.22, 5.84, 20.41], [2.84, 8.37, 20.22], [4.33, 5.79, 20.22], [5.82, 8.37, 20.22], [10.11, 4.18, 17.76], [5.78, 6.68, 17.79], [7.22, 4.18, 17.79], [8.65, 6.68, 17.79], [8.69, 4.99, 19.09], [4.33, 7.51, 19.23], [5.74, 4.99, 19.09], [7.22, 7.55, 19.09], [4.33, 0.83, 0.82], [-0.02, 3.34, 0.83], [1.44, 0.82, 0.83], [2.89, 3.34, 0.83], [-1.45, 4.17, 3.17], [2.89, 1.66, 3.19], [1.44, 4.17, 3.18], [-0.01, 1.66, 3.19], [1.44, 2.49, 5.56], [5.76, 0.0, 5.54], [4.33, 2.5, 5.55], [2.9, -0.0, 5.54], [4.33, 0.83, 7.95], [0.01, 3.33, 7.92], [1.45, 0.83, 7.91], [2.86, 3.33, 7.91], [2.93, 1.64, 10.4], [4.33, -0.78, 10.42], [5.73, 1.64, 10.4], [-1.46, 4.16, 10.19], [2.91, 0.03, 11.54], [4.33, 2.47, 11.54], [5.74, 0.03, 11.54], [1.44, 2.51, 11.38], [4.33, 0.84, 12.87], [-0.01, 3.35, 12.83], [1.44, 0.84, 12.82], [2.88, 3.35, 12.84], [2.88, 1.68, 14.07], [7.22, -0.82, 14.06], [5.78, 1.68, 14.07], [4.33, -0.83, 14.08], [4.33, 2.51, 15.31], [2.88, 0.01, 15.32], [1.44, 2.51, 15.31], [5.77, 0.01, 15.32], [2.88, 3.34, 16.56], [1.44, 0.85, 16.56], [0.0, 3.34, 16.56], [4.33, 0.84, 16.57], [1.44, 5.84, 0.81], [-2.91, 8.35, 0.83], [-1.45, 5.83, 0.83], [0.0, 8.35, 0.83], [-4.34, 9.17, 3.17], [-0.0, 6.67, 3.19], [-1.45, 9.17, 3.18], [-2.9, 6.67, 3.19], [-1.45, 7.5, 5.56], [2.85, 5.0, 5.51], [1.43, 7.51, 5.54], [-0.01, 5.0, 5.54], [1.37, 5.83, 7.9], [-2.88, 8.33, 7.91], [-1.46, 5.84, 7.91], [-0.02, 8.33, 7.92], [0.04, 6.65, 10.39], [1.43, 4.24, 10.39], [2.87, 6.68, 10.44], [-4.34, 9.15, 10.21], [0.02, 5.03, 11.53], [1.44, 7.48, 11.54], [2.85, 5.03, 11.54], [-1.45, 7.52, 11.38], [1.44, 5.85, 12.87], [-2.9, 8.36, 12.84], [-1.45, 5.84, 12.82], [0.0, 8.35, 12.83], [-0.01, 6.69, 14.07], [4.33, 4.18, 14.06], [2.89, 6.68, 14.07], [1.44, 4.17, 14.07], [1.44, 7.52, 15.32], [-0.01, 5.01, 15.31], [-1.45, 7.51, 15.32], [2.88, 5.01, 15.32], [-0.01, 8.35, 16.56], [-1.45, 5.85, 16.56], [-2.89, 8.35, 16.56], [1.44, 5.84, 16.57], [7.22, 5.84, 0.81], [2.87, 8.35, 0.83], [4.33, 5.83, 0.83], [5.78, 8.35, 0.83], [1.44, 9.18, 3.17], [5.78, 6.67, 3.19], [4.33, 9.18, 3.19], [2.88, 6.67, 3.19], [4.33, 7.5, 5.55], [8.66, 5.0, 5.54], [7.22, 7.51, 5.54], [5.81, 5.0, 5.51], [7.29, 5.83, 7.9], [2.88, 8.33, 7.9], [4.33, 5.74, 7.71], [5.78, 8.33, 7.9], [5.78, 6.68, 10.44], [7.22, 4.24, 10.39], [8.61, 6.66, 10.39], [1.45, 9.17, 10.19], [5.81, 5.03, 11.54], [7.22, 7.48, 11.54], [8.63, 5.03, 11.53], [4.33, 7.56, 11.51], [7.22, 5.85, 12.87], [2.87, 8.36, 12.85], [4.33, 5.83, 12.84], [5.79, 8.36, 12.85], [5.77, 6.68, 14.07], [10.1, 4.18, 14.06], [8.67, 6.69, 14.07], [7.22, 4.17, 14.07], [7.22, 7.52, 15.32], [5.77, 5.01, 15.32], [4.33, 7.52, 15.31], [8.66, 5.01, 15.31], [5.77, 8.35, 16.56], [4.33, 5.85, 16.56], [2.89, 8.35, 16.56], [7.22, 5.84, 16.57], [-4.34, 1.08, 9.47]], "top_of_the_easiest_route_A": [[4.33, 0.84, 20.41], [-0.05, 3.37, 20.22], [1.44, 0.79, 20.22], [2.93, 3.37, 20.22], [7.22, -0.83, 17.76], [2.89, 1.67, 17.79], [4.33, -0.82, 17.79], [5.76, 1.67, 17.79], [5.8, -0.01, 19.09], [1.44, 2.51, 19.23], [2.85, -0.01, 19.09], [4.33, 2.54, 19.09], [1.44, 5.84, 20.41], [-2.94, 8.37, 20.22], [-1.45, 5.79, 20.22], [0.04, 8.37, 20.22], [4.33, 4.18, 17.76], [0.0, 6.68, 17.79], [1.44, 4.18, 17.79], [2.88, 6.68, 17.79], [2.91, 4.99, 19.09], [-1.45, 7.51, 19.23], [-0.04, 4.99, 19.09], [1.44, 7.55, 19.09], [7.22, 5.84, 20.41], [2.84, 8.37, 20.22], [4.33, 5.79, 20.22], [5.82, 8.37, 20.22], [10.11, 4.18, 17.76], [5.78, 6.68, 17.79], [7.22, 4.18, 17.79], [8.65, 6.68, 17.79], [8.69, 4.99, 19.09], [4.33, 7.51, 19.23], [5.74, 4.99, 19.09], [7.22, 7.55, 19.09], [4.33, 0.86, 0.82], [-0.01, 3.37, 0.83], [1.44, 0.85, 0.84], [2.89, 3.36, 0.83], [-1.45, 4.2, 3.18], [2.9, 1.71, 3.2], [1.44, 4.21, 3.2], [-0.0, 1.7, 3.2], [1.45, 2.56, 5.6], [5.78, 0.06, 5.55], [4.34, 2.58, 5.56], [2.9, 0.07, 5.55], [4.33, 0.92, 7.94], [0.02, 3.39, 7.94], [1.44, 0.86, 7.94], [2.81, 3.36, 7.99], [2.92, 1.66, 10.4], [4.33, -0.79, 10.37], [5.74, 1.64, 10.4], [-1.44, 4.19, 10.22], [2.92, 0.02, 11.52], [4.33, 2.47, 11.54], [5.74, 0.01, 11.52], [1.43, 2.49, 11.44], [4.32, 0.83, 12.86], [-0.03, 3.34, 12.85], [1.44, 0.82, 12.84], [2.88, 3.34, 12.84], [2.88, 1.67, 14.07], [7.21, -0.83, 14.06], [5.77, 1.67, 14.07], [4.32, -0.84, 14.07], [4.33, 2.51, 15.31], [2.88, 0.0, 15.31], [1.44, 2.5, 15.31], [5.77, 0.0, 15.31], [2.88, 3.34, 16.56], [1.44, 0.84, 16.56], [-0.0, 3.34, 16.56], [4.33, 0.84, 16.57], [1.44, 5.86, 0.82], [-2.9, 8.37, 0.83], [-1.44, 5.85, 0.84], [0.01, 8.37, 0.83], [-4.33, 9.2, 3.17], [0.01, 6.7, 3.2], [-1.44, 9.21, 3.19], [-2.89, 6.7, 3.2], [-1.43, 7.55, 5.56], [2.89, 5.07, 5.51], [1.44, 7.56, 5.54], [-0.0, 5.06, 5.55], [1.39, 5.93, 7.92], [-2.82, 8.37, 7.91], [-1.46, 5.89, 7.93], [-0.02, 8.39, 7.92], [0.03, 6.65, 10.39], [1.4, 4.18, 10.46], [2.78, 6.66, 10.4], [-4.3, 9.16, 10.24], [0.01, 5.03, 11.55], [1.43, 7.48, 11.56], [2.83, 5.02, 11.48], [-1.45, 7.52, 11.39], [1.43, 5.84, 12.87], [-2.9, 8.34, 12.84], [-1.46, 5.84, 12.84], [0.0, 8.34, 12.83], [-0.02, 6.68, 14.07], [4.33, 4.18, 14.05], [2.89, 6.68, 14.06], [1.44, 4.17, 14.07], [1.44, 7.51, 15.31], [-0.0, 5.01, 15.31], [-1.45, 7.51, 15.32], [2.88, 5.01, 15.31], [-0.01, 8.34, 16.56], [-1.45, 5.85, 16.56], [-2.89, 8.34, 16.56], [1.44, 5.84, 16.57], [7.22, 5.86, 0.82], [2.88, 8.38, 0.83], [4.33, 5.85, 0.83], [5.79, 8.37, 0.83], [1.45, 9.21, 3.18], [5.79, 6.7, 3.2], [4.34, 9.23, 3.19], [2.88, 6.71, 3.19], [4.33, 7.58, 5.53], [8.67, 5.06, 5.55], [7.23, 7.55, 5.56], [5.79, 5.04, 5.53], [7.25, 5.9, 7.96], [2.91, 8.41, 7.91], [4.49, 5.97, 7.76], [5.76, 8.4, 7.93], [5.88, 6.67, 10.4], [7.24, 4.23, 10.4], [8.63, 6.64, 10.41], [1.45, 9.17, 10.2], [5.82, 5.02, 11.53], [7.23, 7.48, 11.54], [8.64, 5.02, 11.54], [4.33, 7.48, 11.33], [7.22, 5.84, 12.87], [2.88, 8.35, 12.83], [4.32, 5.84, 12.82], [5.78, 8.35, 12.83], [5.76, 6.68, 14.06], [10.11, 4.17, 14.06], [8.67, 6.68, 14.07], [7.22, 4.16, 14.07], [7.21, 7.51, 15.32], [5.77, 5.01, 15.31], [4.33, 7.51, 15.31], [8.66, 5.01, 15.31], [5.76, 8.34, 16.56], [4.33, 5.85, 16.56], [2.89, 8.34, 16.55], [7.22, 5.84, 16.57], [-5.43, 0.2, 8.82]]}, "run_times": ["search for forms and paths on the learned potential PET-MAD (157 atoms): 1,483 s on 16 vCPUs (AMD EPYC).", "r²SCAN relaxations of forms, paths and saddles in the DFT code, 16 runs (109 to 157 atoms): 162 to 1,059 s each on 8 vCPUs (AMD EPYC, AMD EPYC 9755, Intel Xeon).", "search for forms and paths on the learned potential PET-MAD, 11 runs (109 to 157 atoms): 2 to 643 s each on 8 vCPUs (AMD EPYC, Intel Xeon).", "r²SCAN single point, with a search for lower electronic states, in the DFT code, 4 runs (157 atoms): 458 to 916 s each on 16 vCPUs (AMD EPYC, Intel Xeon).", "PBEsol stresses of the perfect crystal, for its lattice, in the DFT code (4 atoms): 5 s on 16 vCPUs (AMD EPYC).", "PBEsol single point, with a search for lower electronic states, in the DFT code, 3 runs (156 to 157 atoms): 20 to 25 s each on one H100.", "RPBE stresses of the perfect crystal, for its lattice, in the DFT code (4 atoms): 5 s on 16 vCPUs (AMD EPYC).", "RPBE single point, with a search for lower electronic states, in the DFT code, 3 runs (156 to 157 atoms): 20 to 21 s each on one H100.", "r²SCAN single point, with a search for lower electronic states, in the DFT code (156 atoms): 34 s on one H100.", "r²SCAN single point, with a search for lower electronic states, in the DFT code, 5 runs (108 to 109 atoms): 304 to 815 s each on 8 vCPUs (AMD EPYC, Intel Xeon).", "PBEsol single point, with a search for lower electronic states, in the DFT code, 3 runs (108 to 109 atoms): 174 to 299 s each on 8 vCPUs (AMD EPYC, Intel Xeon).", "RPBE single point, with a search for lower electronic states, in the DFT code, 3 runs (108 to 109 atoms): 138 to 322 s each on 8 vCPUs (AMD EPYC, AMD EPYC 9755, Intel Xeon)."]}